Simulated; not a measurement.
{"formula": "Cs2KCmF6", "space_group": "P-1", "property": "Bader charges", "method": {"name": "r²SCAN, with Bader's analysis of the density", "program": "our DFT code", "known_error": "In our tests on over 100 crystals, our DFT code's and VASP's mean charges of an element differed by 0.01 e in the median, and by about 0.3 e at most, in perchlorates, where our DFT code's match a calculation with all the electrons."}, "notes": ["A Bader charge is not an oxidation state: in a salt it's usually smaller, and in an alloy it also counts how the atoms share the space.", "Our own script averages the atoms' charges, and gives any maximum of the density on a bond between two like atoms of a non-metal or metalloid to those atoms.", "The values leave out spin–orbit coupling.", "The remaining notes are on the crystal's structure and ground state.", "Nearly all the compounds of Cm from which the hull is built are copies of like elements' compounds, so a missing competing phase is likelier than usual.", "The gap of a halide in r²SCAN is typically 25 to 35% too narrow, by our tests.", "With spin–orbit coupling a gap in r²SCAN is usually too narrow, so it needn't be nearer the real one than the gap without.", "r²SCAN can choose the wrong magnetic order, or give one to a crystal that really has none."], "caution": "The crystal's structure or ground state is in some doubt; see the notes after the results.", "structure": {"cell": {"a": 6.719, "b": 6.72, "c": 6.791, "alpha": 60.52, "beta": 60.4, "gamma": 89.99}, "sites": [["Cs", "2i", 0.2483, 0.7483, 0.5001], ["K", "1a", 0, 0, 0], ["Cm", "1e", 0.5, 0.5, 0], ["F", "2i", 0.2144, 0.3219, 0.9979], ["F", "2i", 0.2596, 0.2736, 0.4671], ["F", "2i", 0.326, 0.7917, 0.9898]], "relaxed_in": "r²SCAN", "starting_structure": "a guess, made by putting other elements into another crystal's structure, with its cell estimated from like compounds, by learned potentials and a fit to DFT's volumes"}, "values": {"mean_charges_e": {"Cs": 0.92, "K": 0.89, "Cm": 2.26, "F": -0.83}, "mean_basin_volumes_Å3": {"Cs": 37.2, "K": 18.9, "Cm": 17.5, "F": 18.2}}, "ground_state": {"method": "r²SCAN", "program": "our DFT code", "energy_above_hull_meV_per_atom": 9, "magnetic_order": "ferromagnetic", "kind_of_order_is_decided_in_this_method": false}, "notes_on_the_results": {"notes": ["The remaining notes are on the crystal's structure and ground state.", "The magnetic order is undecided, since the lowest states are too close to rank with confidence.", "The gap depends on the order: in r²SCAN and on the same k-points, another state, with opposed spins and no net moment, has a gap that is 0.07 eV wider."]}, "run_times": {"this_property": ["Our DFT code, r²SCAN single point with Bader charges (10 atoms, 192 k-points, spin-polarised): 64 s on 16 vCPUs (Intel Xeon)."]}}